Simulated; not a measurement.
{"formula": "Nb12MoO33", "space_group": "P1", "property": "Bader charges", "method": {"name": "r²SCAN, with Bader's analysis of the density", "program": "our DFT code", "known_error": "In our tests on over 100 crystals, our DFT code's and VASP's mean charges of an element differed by 0.01 e in the median, and by about 0.3 e at most, in perchlorates, where our DFT code's match a calculation with all the electrons."}, "notes": ["Sites are numbered by element in the order of the structure's list, and are given only where an element's atoms differ by 0.05 e or more.", "A Bader charge is not an oxidation state: in a salt it's usually smaller, and in an alloy it also counts how the atoms share the space.", "Our own script averages the atoms' charges, and gives any maximum of the density on a bond between two like atoms of a non-metal or metalloid to those atoms.", "The remaining notes are on the crystal's structure and ground state.", "The gap in r²SCAN is typically 20 to 30% too narrow, by our tests."], "values": {"mean_charges_e": {"Nb": 2.91, "Mo": 2.77, "O": -1.14}, "charges_of_unlike_sites_e": {"Nb1": 2.91, "Nb2": 2.96, "Nb3": 2.89, "Nb4": 2.91, "Nb5": 2.9, "Nb6": 2.88, "Nb7": 2.88, "Nb8": 2.9, "Nb9": 2.91, "Nb10": 2.89, "Nb11": 2.96, "Nb12": 2.91, "O1": -1.12, "O2": -1.05, "O3": -1.24, "O4": -1.13, "O5": -1.11, "O6": -1.08, "O7": -1.13, "O8": -1.22, "O9": -1.22, "O10": -1.12, "O11": -1.13, "O12": -1.23, "O13": -1.11, "O14": -1.22, "O15": -1.04, "O16": -1.04, "O17": -1.22, "O18": -1.11, "O19": -1.23, "O20": -1.13, "O21": -1.12, "O22": -1.22, "O23": -1.22, "O24": -1.13, "O25": -1.08, "O26": -1.11, "O27": -1.13, "O28": -1.24, "O29": -1.05, "O30": -1.12, "O31": -1.11, "O32": -1.13, "O33": -1.11}, "mean_basin_volumes_Å3": {"Nb": 9.3, "Mo": 10.4, "O": 15.1}}, "structure": {"cell": {"a": 3.822, "b": 11.373, "c": 15.068, "alpha": 83.55, "beta": 82.77, "gamma": 80.34}, "sites": [["Nb", "1a", 0, 0, 0], ["Nb", "1a", 0.0145, 0.2375, 0.6678], ["Nb", "1a", 0.0901, 0.4723, 0.3324], ["Nb", "1a", 0.1669, 0.9077, 0.7603], ["Nb", "1a", 0.2147, 0.1429, 0.4242], ["Nb", "1a", 0.3398, 0.8138, 0.5188], ["Nb", "1a", 0.6001, 0.7538, 0.0548], ["Nb", "1a", 0.7091, 0.4247, 0.1494], ["Nb", "1a", 0.7624, 0.66, 0.8134], ["Nb", "1a", 0.8244, 0.0953, 0.2413], ["Nb", "1a", 0.9137, 0.3302, 0.9059], ["Nb", "1a", 0.9329, 0.5676, 0.5737], ["Mo", "1a", 0.2133, 0.7838, 0.2868], ["O", "1a", 0.0124, 0.5293, 0.4425], ["O", "1a", 0.0357, 0.6541, 0.2727], ["O", "1a", 0.0713, 0.8041, 0.0556], ["O", "1a", 0.0872, 0.9426, 0.883], ["O", "1a", 0.1118, 0.063, 0.7119], ["O", "1a", 0.1369, 0.1846, 0.5365], ["O", "1a", 0.1607, 0.3093, 0.3679], ["O", "1a", 0.186, 0.4379, 0.1839], ["O", "1a", 0.2427, 0.7079, 0.8065], ["O", "1a", 0.2588, 0.8481, 0.6356], ["O", "1a", 0.2863, 0.9663, 0.4627], ["O", "1a", 0.3126, 0.0914, 0.2777], ["O", "1a", 0.3799, 0.3329, 0.918], ["O", "1a", 0.417, 0.6125, 0.5575], ["O", "1a", 0.4318, 0.7525, 0.3849], ["O", "1a", 0.4981, 0.8151, 0.1888], ["O", "1a", 0.5147, 0.9551, 0.0162], ["O", "1a", 0.5484, 0.2347, 0.6557], ["O", "1a", 0.6109, 0.4762, 0.2959], ["O", "1a", 0.6429, 0.6013, 0.1109], ["O", "1a", 0.6713, 0.7195, 0.938], ["O", "1a", 0.6868, 0.8597, 0.7672], ["O", "1a", 0.7386, 0.1297, 0.3897], ["O", "1a", 0.7663, 0.2583, 0.2058], ["O", "1a", 0.7888, 0.383, 0.0371], ["O", "1a", 0.8172, 0.5047, 0.8618], ["O", "1a", 0.8427, 0.625, 0.6906], ["O", "1a", 0.8617, 0.7635, 0.518], ["O", "1a", 0.8921, 0.9135, 0.3009], ["O", "1a", 0.9134, 0.0383, 0.1312], ["O", "1a", 0.9413, 0.1583, 0.9605], ["O", "1a", 0.9638, 0.2838, 0.7869], ["O", "1a", 0.9897, 0.4093, 0.6131]], "relaxed_in": "r²SCAN", "starting_structure": "a guess, made by putting other elements into another crystal's structure, and relaxing or resizing it with learned potentials"}, "ground_state": {"method": "r²SCAN", "program": "our DFT code", "energy_above_hull_meV_per_atom": 0, "magnetic_order": "none"}, "notes_on_the_results": {"notes": ["The basins leave out 2% of the cell, where the density is under 0.001 electrons per bohr³."]}, "run_times": {"this_property": ["Our DFT code, r²SCAN single point with Bader charges (46 atoms, 72 k-points): 82 s on 16 vCPUs (AMD EPYC)."]}}